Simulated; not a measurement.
{"title": "Ordered monolayers of R–CH=CH₂ (R = undec-10-enyl) on Ge(100)-(2×1), with one H on each dimer atom", "method": "Plane-wave PAW DFT in VASP 6.6.1, at 0 K with no vibrations. rev-vdW-DF2 relaxed the structures, and r²SCAN+rVV10, optB88-vdW and BEEF-vdW are single points on those. The three vdW-DFs use VASP's recommended PAW datasets at 500 eV, and r²SCAN+rVV10 harder ones at 600 eV. The single points have real-space projectors, a dipole correction and on a metal a finer mesh of k-points than the relaxations. Smearing is Gaussian, of 0.15 eV on a metal and otherwise 0.03, and energies are extrapolated to none. At each density, rigid molecules with extended chains were packed from random starts, the learned potential PET-MAD-S with D3 relaxed and varied the best of those, and DFT relaxed the lowest few. The free molecule is the lowest of up to four conformers, with its chain extended.", "known_errors": "This kind of calculation missed our marks against measured monolayers, each of which was compared at its measured density, or else at the one with the lowest energy per molecule. For 33 layers the change of work function was off by 0.5 to 0.6 eV (69 to 87%, by the functional), mostly too negative, which is about as poor as guessing one value. Only 8 of those were measured from a clean face, and there rev-vdW-DF2 was off by 0.4 eV (56%). The tilts of 22 were off by 23° (109%), mostly too large. The thicknesses of 13 were off by 18%, and the densities of 18 by 19%, both mostly too small. The energies are unchecked. A second, harder search of 55 random layers found a packing over 0.1 eV lower for 3 of them, by up to 0.3 eV (16%). It moved their changes of work function, which depend strongly on the packing, by about 0.14 eV (12%) on average, and by up to 1.6 eV. Finer k-points moved 16 layers' energies by at most 0.02 eV (0.3% on average). The layer is a perfect crystal with at most three molecules in its cell, on a flat face. So small a cell can space the heads unevenly, which overstates a layer's crowding. A real layer has disordered chains, domains and pinholes, and may rebuild the face, as thiolates do on Cu, Ag and Au by binding adatoms. The search started from the stated form of the head, with acidic protons free to move, so another form may be lower. No barrier to forming the layer, or to its falling apart, was calculated. The energies leave out the entropy that a gas loses on binding, and any solvent, so they don't by themselves say which density forms. ", "face": {"name": "Ge(100)-(2×1), with one H on each dimer atom", "made": "The slab was cut from the bulk crystal, with 7 atomic layers and an H-capped back. The lowest 2 layers and their H are held. It keeps the lattice constants of r²SCAN+rVV10, and was relaxed again in each layer's own cell."}, "molecule": {"formula": "C₁₃H₂₄", "smiles": "C=CCCCCCCCCCC=C", "R": "undec-10-enyl"}, "equation": "Ge–H* + R–CH=CH₂ → Ge–CH₂CH₂R*", "notation": "* marks what is on the face, and a negative energy is downhill from the clean face and the gas. A tilt is from the face's normal, and the thickness runs from the clean face's highest atom to each molecule's highest, both other than H, and is averaged over the cell's molecules. The change of work function is that of the vacuum level over the face, against that under the slab. It leaves out band bending.", "layers": [{"molecules_per_nm²": 3.13, "area_per_molecule_Å²": 32.0, "molecules_in_the_cell": 1, "k_points": "2×4", "energy_of_the_equation_per_molecule_eV": {"rev-vdW-DF2": -2.21, "r²SCAN+rVV10": -2.35, "optB88-vdW": -2.6, "BEEF-vdW": -1.75}, "energy_per_area_in_rev-vdW-DF2_eV_per_nm²": -6.9, "change_of_work_function_eV": {"rev-vdW-DF2": -0.52, "r²SCAN+rVV10": -0.51, "optB88-vdW": -0.53, "BEEF-vdW": -0.54}, "tilt_of_each_tail_degrees": [59], "thickness_Å": 9.6, "gauche_bonds_within_the_cell's_tails": 0, "each_molecule's_bonds_to_the_face_Å": ["C–Ge 2.00"], "packings_relaxed_with_the_potential": 80, "DFT's_other_packings_above_it_eV_per_molecule": [0.18, 0.24]}], "structure_of_one_layer": {"molecules_per_nm²": 3.13, "cell_Å": [[5.657, -5.657, 0.0], [2.828, 2.828, 0.0], [0.0, 0.0, 48.0]], "atoms_Å": ["Ge 2.83 0.00 1.94 held", "H 1.98 -0.85 1.01 held", "H 3.68 0.85 1.01 held", "Ge 5.66 -2.83 1.94 held", "H 4.81 -3.67 1.00 held", "H 6.50 -1.98 1.00 held", "Ge 4.24 -1.41 3.35 held", "Ge 1.41 1.41 3.35 held", "Ge 2.85 -2.85 4.80", "Ge 5.63 -5.63 4.79", "Ge 4.24 -4.25 6.32", "Ge 1.41 -1.41 6.16", "Ge 5.67 -2.84 7.81", "Ge 2.82 0.01 7.57", "Ge 1.50 1.34 9.18", "Ge 4.15 -1.36 9.12", "Ge 0.54 -0.52 10.48", "Ge 5.10 0.51 10.40", "H 5.45 0.12 11.86", "C 3.13 2.86 12.40", "C 2.33 4.15 12.54", "C 2.38 4.77 13.95", "C 1.57 6.06 14.04", "C 1.60 6.77 15.39", "C 0.78 8.06 15.39", "C 0.76 8.77 16.74", "C -0.03 10.08 16.72", "C -0.09 10.78 18.08", "C -0.86 12.10 18.05", "C -0.96 12.77 19.43", "C -1.60 14.12 19.38", "C -2.70 14.48 20.05", "H 2.66 2.02 12.95", "H 4.15 2.97 12.79", "H 2.70 4.90 11.82", "H 1.28 3.97 12.26", "H 3.44 4.97 14.22", "H 2.01 4.04 14.69", "H 0.51 5.84 13.78", "H 1.91 6.76 13.25", "H 2.65 7.00 15.67", "H 1.22 6.09 16.17", "H -0.26 7.83 15.07", "H 1.18 8.74 14.61", "H 1.79 8.97 17.07", "H 0.32 8.10 17.50", "H -1.06 9.89 16.36", "H 0.42 10.77 15.97", "H -0.55 10.10 18.82", "H 0.94 10.96 18.44", "H -0.36 12.79 17.34", "H -1.87 11.93 17.65", "H 0.07 12.87 19.84", "H -1.50 12.12 20.13", "H -1.12 14.86 18.73", "H -3.12 15.49 19.97", "H -3.22 13.78 20.71"]}, "run_times": ["rev-vdW-DF2 relaxation of a molecule in VASP, with the learned potential PET-MAD-S choosing the steps, 3 runs (37 atoms): 361 to 1,337 s each on 32 vCPUs (AMD EPYC).", "single points of a molecule in VASP, in rev-vdW-DF2, optB88-vdW, BEEF-vdW (37 atoms): 416 s on 32 vCPUs (AMD EPYC).", "single points of a molecule in VASP, in r²SCAN+rVV10 (37 atoms): 429 s on 32 vCPUs (AMD EPYC).", "search over packings with the learned potential PET-MAD-S and D3 (57 atoms): 225 s on 16 vCPUs (Intel Xeon).", "rev-vdW-DF2 relaxation in VASP, with the learned potential PET-MAD-S choosing the steps, 3 runs (57 atoms): 677 to 742 s each on 32 vCPUs (AMD EPYC).", "rev-vdW-DF2 relaxation in VASP, with the learned potential PET-MAD-S choosing the steps, 2 runs (20 atoms): 432 to 537 s each on 16 vCPUs (AMD EPYC).", "single points in VASP, in rev-vdW-DF2, optB88-vdW, BEEF-vdW (57 atoms): 1,595 s on 32 vCPUs (AMD EPYC).", "single points in VASP, in r²SCAN+rVV10, 2 runs (20 to 57 atoms): 659 to 700 s each on 32 vCPUs (AMD EPYC, Intel Xeon).", "single points in VASP, in rev-vdW-DF2, with spin (57 atoms): 470 s on 32 vCPUs (AMD EPYC).", "single points in VASP, in rev-vdW-DF2, optB88-vdW, BEEF-vdW (20 atoms): 1,617 s on 16 vCPUs (Intel Xeon)."]}